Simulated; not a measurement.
{"material": "R3m GeTe(11-20) on P-3m1 BaMg₂P₂(10-11)", "family": "junctions of semiconductors and insulators", "design": {"substrate": "BaMg2P2", "film": "GeTe", "fit": 1}, "method": "One abrupt interface between two stoichiometric slabs in vacuum, at 0 K, with the film strained to the substrate. Indices are on the axes of each space group's standard setting. Each crystal was relaxed beforehand in r²SCAN+rVV10 in VASP. The learned potential PET-MAD ranked its faces and endings, and with D3 chose the arrangement, and but for magnetic metals and some other magnets set the film's thinning and inner displacements and each slab's far face, which DFT holds as they are. r²SCAN+rVV10 in our DFT code (PAW, 480 eV, dipole correction) relaxed up to 6 Å on each side of the interface, and the same atoms of each slab alone, for up to three pairs of endings. The values are those of the pair with the highest work of separation less the cost of its two cuts, which is the potential's less what the bare slabs gain in DFT. Band edges are those of the unstrained bulk crystals in HSE06, plus any spin–orbit shift, lined up by the atoms' potentials in each slab's middle, and followed to the interface along any field there. The spin–orbit shifts of GeTe are HSE06's own, on that build. They're how far the whole zone's edges move, against the mean potential, when the coupling is turned on. The spin–orbit shifts of BaMg₂P₂ are from r²SCAN in VASP.", "check_against_measurements": {"summary": "The valence offsets were compared with published measurements on 103 pairs, whatever face was measured, and the conduction offsets on 40, many of them derived from measured gaps. They were 0.91 and 0.93 eV off (root mean square). Half of the valence offsets were within 0.38 eV, but 19 missed by over 1 eV, and the worst by 3.9 eV. Sorted afterwards, those with a face that is said to be made neutral by a partly filled plane, or with a warning of a field, did no better than predicting no change, and those with a gap of over 6 eV were about 1.2 eV off. The work and the dipole are unchecked. About a fifth of the library was added after this comparison: most of its magnets, ordered alloys and semimetals, every crystal of over 24 atoms, and those with Pr, Nd or a noble gas.", "properties": {"valence offset": {"bar": "missed, with a mean error in a change of 0.92 eV, against a bar of 0.35 and 1.76 for predicting no change", "least_change_taken_as_resolved": "0.95 eV"}, "conduction offset": {"bar": "missed, with a mean error in a change of 0.70 eV, against a bar of 0.35 and 1.42 for predicting no change", "least_change_taken_as_resolved": "0.95 eV"}}}, "known_limit": "Our DFT code often warns that a k-mesh, which is shifted off Γ, lacks the crystal's symmetry. For 107 bulk crystals with that warning, the HSE06 gaps were within 0.1 eV of VASP's. Its effect on the slabs is untested.", "warnings": ["Nothing tests how far the two crystals would react in time, or whether this interface could be grown. Other faces, endings or oxygen contents can give very different values."], "caution": "Some of these results are doubtful; see the notes after them.", "substrate": {"formula": "BaMg2P2", "space_group": "P-3m1", "lattice_lengths_A": [4.35, 4.35, 7.578], "face": "(10-11)", "cells_in_the_ending": 1, "outer_planes_before_relaxing": "Mg, BaP at 0.9 Å, P at 1.2 Å, Mg at 2.0 Å", "on_the_relaxed_bare_face": "each element's outermost atom lies at a depth of 0.0 Å for Mg, 0.4 Å for P and 0.5 Å for Ba", "hse06_gap_eV": 1.76, "r2scan_rvv10_gap_without_spin_orbit_coupling_eV": 1.44, "spin_orbit_coupling_included": true, "bare_ionisation_energy_eV": 4.0, "bare_electron_affinity_eV": 2.25}, "film": {"formula": "GeTe", "space_group": "R3m", "lattice_lengths_A": [4.177, 4.177, 10.751], "face": "(11-20)", "cells_in_the_ending": 1, "outer_planes_before_relaxing": "GeTe, GeTe at 2.1 Å", "on_the_relaxed_bare_face": "each element's outermost atom lies at a depth of 0.0 Å for Te and 0.3 Å for Ge", "note": "The lattice lengths are the unstrained crystal's, and the bare levels the strained film's.", "hse06_gap_eV": 0.6, "r2scan_rvv10_gap_without_spin_orbit_coupling_eV": 0.55, "spin_orbit_coupling_included": true, "bare_ionisation_energy_eV": 4.62, "bare_electron_affinity_eV": 4.02}, "fit": "6 cells of GeTe(11-20) on 4 of BaMg₂P₂(10-11), with [0001] along [01-1-1], in 147.3 Å² and 272 atoms; the film is strained by −0.6% and −4.8% in the plane and +1.1% along its normal", "values": {"valence_offset_eV": 0.66, "conduction_offset_eV": -0.5, "work_of_separation_J_per_m2": 0.63, "shortest_distance_across_A": 2.42, "interface_dipole_eV": 1.28, "alignment": "straddling (type I), with the lower conduction edge in GeTe and the higher valence edge in GeTe"}, "standard_errors": {}, "definitions": {"valence_offset_eV": "The film's valence edge less the substrate's.", "conduction_offset_eV": "The film's conduction edge less the substrate's.", "work_of_separation_J_per_m2": "The energy to part the interface into two relaxed slabs, with the film still strained.", "shortest_distance_across_A": "The shortest distance between an atom of the substrate and one of the film.", "interface_dipole_eV": "How far joining raises the film's levels against the substrate's, from where a common vacuum level puts them."}, "search": ["the learned potential PET-MAD, with D3's dispersion, relaxed 32 placings, and has a work of separation of 0.74 J/m² for this one", "BaMg₂P₂ ends, before relaxing and in one cell of its face, in Mg, BaP at 0.9 Å, P at 1.2 Å, Mg at 2.0 Å", "GeTe ends, before relaxing and in one cell of its face, in GeTe, GeTe at 2.1 Å"], "other_endings": [], "bonding": "shortest distance across 2.42 Å (Ge–P, the film's atom first); contacts within 1.17 times their covalent radii and 0.7 Å of both atoms' shortest: Ge–P 2.0 per nm² at 2.42–2.43 Å, Ge–Mg 2.0 per nm² at 2.77–2.86 Å, Te–Mg 2.0 per nm² at 2.80–2.98 Å, Te–Ba 2.0 per nm² at 3.50–3.97 Å, Ge–Ba 1.4 per nm² at 3.57–3.62 Å", "structure": {"cell_A": [[-6.525, 8.463, 0.0], [-10.875, -8.463, 0.0], [0.0, 0.0, 60.48]], "symbols": "Mg P Ba P Mg Mg P Ba P Mg Mg P Ba P Mg Mg P Ba P Mg Mg P Ba P Mg Mg P Ba P Mg Mg P Ba P Mg Mg P Ba P Mg Mg P Ba P Mg Mg P Ba P Mg Mg P Ba P Mg Mg P Ba P Mg Mg P Ba P Mg Mg P Ba P Mg Mg P Ba P Mg Mg P Ba P Mg Mg P Ba P Mg Mg P Ba P Mg Mg P Ba P Mg Mg P Ba P Mg Mg P Ba P Mg Mg P Ba P Mg Mg P Ba P Mg Mg P Ba P Mg Mg P Ba P Mg Mg P Ba P Mg Mg P Ba P Mg Mg P Ba P Mg Ge Te Ge Te Ge Te Ge Te Ge Te Ge Te Ge Te Ge Te Ge Te Ge Te Ge Te Ge Te Ge Te Ge Te Ge Te Ge Te Ge Te Ge Te Ge Te Ge Te Ge Te Ge Te Ge Te Ge Te Ge Te Ge Te Ge Te Ge Te Ge Te Ge Te Ge Te Ge Te Ge Te Ge Te Ge Te Ge Te Ge Te Ge Te Ge Te Ge Te Ge Te Ge Te Ge Te Ge Te Ge Te Ge Te Ge Te Ge Te Ge Te Ge Te Ge Te Ge Te Ge Te Ge Te Ge Te Ge Te Ge Te Ge Te Ge Te Ge Te Ge Te Ge Te Ge Te Ge Te Ge Te Ge Te", "substrate_atoms": 140, "positions_from_the_learned_potential_A": [[-13.05, 3.19, 7.53], [-10.87, 4.41, 7.92], [-6.52, -1.57, 8.03], [-13.05, 0.82, 8.37], [-10.87, 1.99, 9.2], [-10.88, 4.85, 10.51], [-6.53, -2.36, 11.26], [-13.05, 0.07, 11.52], [-10.88, 2.53, 11.73], [-6.52, -4.71, 12.47], [-6.52, -1.92, 13.9], [-4.35, -0.69, 14.68], [-10.88, 1.76, 14.87], [-6.52, -4.27, 15.06], [-4.35, -3.03, 15.85], [-4.35, -0.25, 17.27], [-10.88, 0.99, 18.06], [-6.52, -5.03, 18.25], [-4.35, -2.59, 18.43], [-6.52, -1.35, 19.22], [-10.88, 1.43, 20.64], [-13.05, 2.67, 21.43], [-4.35, -3.35, 21.62], [-6.52, -0.91, 21.81], [-13.05, 0.33, 22.59], [-13.05, 3.11, 24.02], [-10.88, 4.34, 24.74], [-6.53, -1.64, 25.0], [-13.06, 0.75, 25.19], [-10.87, 1.94, 25.94], [-10.87, 4.71, 27.27], [-6.46, -2.5, 28.18], [-13.05, -0.11, 28.7], [-10.87, 2.41, 28.45], [-6.55, -4.98, 29.07], [-8.7, 3.19, 7.53], [-6.52, 4.41, 7.92], [-2.17, -1.57, 8.03], [-8.7, 0.82, 8.37], [-6.52, 1.99, 9.2], [-6.52, 4.85, 10.51], [-8.7, 6.1, 11.26], [-8.7, 0.07, 11.52], [-6.53, 2.53, 11.73], [-8.7, 3.76, 12.47], [-8.7, 6.54, 13.9], [-6.52, 7.78, 14.68], [-6.52, 1.76, 14.87], [-8.7, 4.2, 15.06], [-6.52, 5.43, 15.85], [-6.52, 8.22, 17.27], [-6.52, 0.99, 18.06], [-8.7, 3.43, 18.25], [-6.52, 5.87, 18.43], [-2.17, -1.35, 19.22], [-6.52, 1.43, 20.64], [-8.7, 2.67, 21.43], [-6.52, 5.11, 21.62], [-2.17, -0.91, 21.81], [-8.7, 0.33, 22.59], [-8.7, 3.11, 24.02], [-6.55, 4.36, 24.76], [-2.2, -1.66, 24.98], [-8.68, 0.76, 25.21], [-6.55, 2.01, 25.98], [-6.51, 4.82, 27.31], [-8.82, 6.04, 28.11], [-8.7, -0.01, 28.78], [-6.5, 2.52, 28.51], [-8.69, 3.54, 29.23], [-4.35, 3.19, 7.53], [-13.05, -4.05, 7.92], [-15.22, -1.57, 8.03], [-4.35, 0.82, 8.37], [-2.17, 1.99, 9.2], [-13.05, -3.61, 10.51], [-15.23, -2.36, 11.26], [-4.35, 0.07, 11.52], [-2.18, 2.53, 11.73], [-4.35, 3.76, 12.47], [-15.23, -1.92, 13.9], [-13.05, -0.69, 14.68], [-2.17, 1.76, 14.87], [-4.35, 4.2, 15.06], [-13.05, -3.03, 15.85], [-13.05, -0.25, 17.27], [-2.17, 0.99, 18.06], [-4.35, 3.43, 18.25], [-13.05, -2.59, 18.43], [-15.23, -1.35, 19.22], [-2.17, 1.43, 20.64], [-4.35, 2.67, 21.43], [-13.05, -3.35, 21.62], [-15.23, -0.91, 21.81], [-4.35, 0.33, 22.59], [-4.35, 3.11, 24.02], [-13.04, -4.15, 24.77], [-15.22, -1.66, 24.96], [-4.36, 0.77, 25.21], [-2.16, 1.97, 25.9], [-13.02, -3.56, 27.3], [-15.24, -2.4, 28.02], [-4.34, 0.15, 28.51], [-2.2, 2.52, 28.46], [-4.41, 3.87, 29.24], [-10.87, -5.28, 7.53], [-8.7, -4.05, 7.92], [-10.87, -1.57, 8.03], [-10.87, -7.64, 8.37], [-8.7, -6.47, 9.2], [-8.7, -3.61, 10.51], [-10.88, -2.36, 11.26], [-10.88, -8.39, 11.52], [-8.7, -5.94, 11.73], [-10.88, -4.71, 12.47], [-10.88, -1.92, 13.9], [-8.7, -0.69, 14.68], [-8.7, -6.71, 14.87], [-10.88, -4.27, 15.06], [-8.7, -3.03, 15.85], [-8.7, -0.25, 17.27], [-15.23, 0.99, 18.06], [-10.88, -5.03, 18.25], [-8.7, -2.59, 18.43], [-10.88, -1.35, 19.22], [-15.23, 1.43, 20.64], [-10.88, -5.79, 21.43], [-8.7, -3.35, 21.62], [-10.88, -0.91, 21.81], [-10.88, -8.14, 22.59], [-10.88, -5.36, 24.02], [-8.68, -4.11, 24.77], [-10.86, -1.64, 24.99], [-10.88, -7.71, 25.19], [-8.68, -6.48, 25.96], [-8.76, -3.66, 27.31], [-10.85, -2.39, 28.08], [-17.3, 0.02, 28.49], [-8.74, -6.01, 28.47], [-10.78, -4.67, 29.28], [-9.78, -0.61, 52.61], [-9.08, 2.46, 52.95], [-10.99, 3.02, 51.03], [-11.77, 0.32, 50.77], [-9.64, -0.68, 48.55], [-9.06, 2.42, 48.66], [-10.85, 2.88, 46.57], [-11.74, 0.29, 46.57], [-9.58, -0.64, 44.46], [-9.02, 2.41, 44.46], [-10.85, 2.88, 42.35], [-11.74, 0.29, 42.35], [-9.58, -0.64, 40.23], [-9.02, 2.41, 40.24], [-10.85, 2.88, 38.12], [-11.74, 0.29, 38.13], [-9.57, -0.67, 36.05], [-9.03, 2.39, 36.06], [-10.77, 2.93, 33.69], [-11.7, 0.24, 33.84], [-9.76, -0.74, 32.03], [-8.87, 2.32, 31.86], [-4.34, 3.62, 52.61], [-14.51, -1.77, 52.95], [-16.43, -1.21, 51.03], [-6.33, 4.55, 50.77], [-4.2, 3.55, 48.55], [-14.5, -1.82, 48.66], [-16.29, -1.35, 46.57], [-6.3, 4.53, 46.57], [-4.14, 3.59, 44.46], [-14.46, -1.82, 44.46], [-16.29, -1.35, 42.35], [-6.3, 4.53, 42.35], [-4.14, 3.59, 40.23], [-14.46, -1.82, 40.24], [-16.29, -1.35, 38.12], [-6.3, 4.53, 38.13], [-4.39, 3.64, 35.93], [-14.46, -1.82, 36.05], [-16.22, -1.47, 33.88], [-6.31, 4.43, 33.94], [-3.7, 3.0, 31.72], [-14.44, -1.93, 31.85], [-5.79, -2.02, 52.61], [-5.09, 1.05, 52.95], [-7.0, 1.61, 51.03], [-7.78, -1.09, 50.77], [-5.65, -2.09, 48.55], [-5.07, 1.01, 48.66], [-6.86, 1.47, 46.57], [-7.75, -1.12, 46.57], [-5.59, -2.05, 44.46], [-5.03, 1.0, 44.46], [-6.86, 1.47, 42.35], [-7.75, -1.12, 42.35], [-5.59, -2.05, 40.23], [-5.03, 1.0, 40.24], [-6.86, 1.47, 38.12], [-7.75, -1.12, 38.13], [-5.54, -2.12, 35.98], [-5.02, 0.97, 36.1], [-7.03, 1.55, 33.8], [-7.84, -1.14, 33.91], [-5.84, -2.17, 30.53], [-5.11, 0.79, 31.97], [-11.23, -6.25, 52.61], [-10.53, -3.18, 52.95], [-12.44, -2.63, 51.03], [-13.22, -5.32, 50.77], [-11.09, -6.32, 48.55], [-10.51, -3.23, 48.66], [-12.3, -2.76, 46.57], [-13.19, -5.35, 46.57], [-11.03, -6.29, 44.46], [-10.47, -3.23, 44.46], [-12.3, -2.76, 42.35], [-13.19, -5.35, 42.35], [-11.03, -6.29, 40.23], [-10.47, -3.23, 40.24], [-12.3, -2.76, 38.12], [-13.19, -5.35, 38.13], [-11.1, -6.34, 36.1], [-10.48, -3.25, 36.07], [-12.42, -2.75, 33.79], [-2.42, 3.12, 34.05], [-1.59, 2.03, 30.76], [-10.5, -3.46, 31.93], [-8.33, 5.03, 52.61], [-1.1, -0.36, 52.95], [-3.01, 0.2, 51.03], [-3.8, -2.5, 50.77], [-8.19, 4.97, 48.55], [-1.09, -0.41, 48.66], [-2.88, 0.06, 46.57], [-3.76, -2.53, 46.57], [-8.13, 5.0, 44.46], [-1.04, -0.41, 44.46], [-2.88, 0.06, 42.35], [-3.76, -2.53, 42.35], [-8.13, 5.0, 40.23], [-1.04, -0.41, 40.24], [-2.88, 0.06, 38.12], [-3.76, -2.53, 38.13], [-8.18, 5.01, 35.86], [-1.03, -0.45, 36.11], [-3.06, -0.01, 33.82], [-3.76, -2.61, 33.99], [-9.69, 5.85, 30.37], [-1.59, -0.68, 31.46], [-13.77, 0.8, 52.61], [-6.54, -4.59, 52.95], [-8.45, -4.04, 51.03], [-9.23, -6.73, 50.77], [-13.63, 0.73, 48.55], [-6.52, -4.64, 48.66], [-8.31, -4.17, 46.57], [-9.2, -6.76, 46.57], [-13.57, 0.77, 44.46], [-6.48, -4.64, 44.46], [-8.31, -4.17, 42.35], [-9.2, -6.76, 42.35], [-13.57, 0.77, 40.23], [-6.48, -4.64, 40.24], [-8.31, -4.17, 38.12], [-9.2, -6.76, 38.13], [-13.72, 0.85, 36.01], [-6.48, -4.68, 36.1], [-8.41, -4.17, 33.72], [-9.16, -6.85, 33.77], [-13.74, 0.72, 32.05], [-6.36, -4.55, 31.83]], "relaxed_positions_A": [[-13.05, 3.19, 7.53], [-10.87, 4.41, 7.92], [-6.52, -1.57, 8.03], [-13.05, 0.82, 8.37], [-10.87, 1.99, 9.2], [-10.88, 4.85, 10.51], [-6.53, -2.36, 11.26], [-13.05, 0.07, 11.52], [-10.88, 2.53, 11.73], [-6.52, -4.71, 12.47], [-6.52, -1.92, 13.9], [-4.35, -0.69, 14.68], [-10.88, 1.76, 14.87], [-6.52, -4.27, 15.06], [-4.35, -3.03, 15.85], [-4.35, -0.25, 17.27], [-10.88, 0.99, 18.06], [-6.52, -5.03, 18.25], [-4.35, -2.59, 18.43], [-6.52, -1.35, 19.22], [-10.88, 1.43, 20.64], [-13.05, 2.67, 21.43], [-4.35, -3.35, 21.62], [-6.52, -0.91, 21.81], [-13.05, 0.33, 22.59], [-13.05, 3.11, 24.02], [-10.88, 4.35, 24.75], [-6.53, -1.64, 25.01], [-13.06, 0.75, 25.2], [-10.88, 1.94, 25.94], [-10.88, 4.71, 27.29], [-6.49, -2.49, 28.2], [-13.05, -0.09, 28.65], [-10.89, 2.4, 28.45], [-6.57, -4.97, 29.08], [-8.7, 3.19, 7.53], [-6.52, 4.41, 7.92], [-2.17, -1.57, 8.03], [-8.7, 0.82, 8.37], [-6.52, 1.99, 9.2], [-6.52, 4.85, 10.51], [-8.7, 6.1, 11.26], [-8.7, 0.07, 11.52], [-6.53, 2.53, 11.73], [-8.7, 3.76, 12.47], [-8.7, 6.54, 13.9], [-6.52, 7.78, 14.68], [-6.52, 1.76, 14.87], [-8.7, 4.2, 15.06], [-6.52, 5.43, 15.85], [-6.52, 8.22, 17.27], [-6.52, 0.99, 18.06], [-8.7, 3.43, 18.25], [-6.52, 5.87, 18.43], [-2.17, -1.35, 19.22], [-6.52, 1.43, 20.64], [-8.7, 2.67, 21.43], [-6.52, 5.11, 21.62], [-2.17, -0.91, 21.81], [-8.7, 0.33, 22.59], [-8.7, 3.11, 24.02], [-6.55, 4.36, 24.76], [-2.19, -1.65, 24.98], [-8.68, 0.75, 25.21], [-6.54, 2.01, 25.97], [-6.49, 4.8, 27.3], [-8.8, 6.01, 28.17], [-8.71, 0.01, 28.73], [-6.49, 2.51, 28.5], [-8.69, 3.52, 29.17], [-4.35, 3.19, 7.53], [-13.05, -4.05, 7.92], [-15.22, -1.57, 8.03], [-4.35, 0.82, 8.37], [-2.17, 1.99, 9.2], [-13.05, -3.61, 10.51], [-15.23, -2.36, 11.26], [-4.35, 0.07, 11.52], [-2.18, 2.53, 11.73], [-4.35, 3.76, 12.47], [-15.23, -1.92, 13.9], [-13.05, -0.69, 14.68], [-2.17, 1.76, 14.87], [-4.35, 4.2, 15.06], [-13.05, -3.03, 15.85], [-13.05, -0.25, 17.27], [-2.17, 0.99, 18.06], [-4.35, 3.43, 18.25], [-13.05, -2.59, 18.43], [-15.23, -1.35, 19.22], [-2.17, 1.43, 20.64], [-4.35, 2.67, 21.43], [-13.05, -3.35, 21.62], [-15.23, -0.91, 21.81], [-4.35, 0.33, 22.59], [-4.35, 3.11, 24.02], [-13.04, -4.14, 24.78], [-15.22, -1.65, 24.97], [-4.35, 0.76, 25.22], [-2.15, 1.98, 25.9], [-13.03, -3.55, 27.3], [-15.24, -2.39, 28.03], [-4.33, 0.17, 28.54], [-2.2, 2.54, 28.49], [-4.41, 3.85, 29.21], [-10.87, -5.28, 7.53], [-8.7, -4.05, 7.92], [-10.87, -1.57, 8.03], [-10.87, -7.64, 8.37], [-8.7, -6.47, 9.2], [-8.7, -3.61, 10.51], [-10.88, -2.36, 11.26], [-10.88, -8.39, 11.52], [-8.7, -5.94, 11.73], [-10.88, -4.71, 12.47], [-10.88, -1.92, 13.9], [-8.7, -0.69, 14.68], [-8.7, -6.71, 14.87], [-10.88, -4.27, 15.06], [-8.7, -3.03, 15.85], [-8.7, -0.25, 17.27], [-15.23, 0.99, 18.06], [-10.88, -5.03, 18.25], [-8.7, -2.59, 18.43], [-10.88, -1.35, 19.22], [-15.23, 1.43, 20.64], [-10.88, -5.79, 21.43], [-8.7, -3.35, 21.62], [-10.88, -0.91, 21.81], [-10.88, -8.14, 22.59], [-10.88, -5.36, 24.02], [-8.68, -4.11, 24.77], [-10.86, -1.64, 24.99], [-10.88, -7.72, 25.2], [-8.69, -6.48, 25.96], [-8.78, -3.67, 27.31], [-10.86, -2.37, 28.1], [-17.3, 0.02, 28.54], [-8.76, -6.01, 28.49], [-10.79, -4.64, 29.28], [-9.74, -0.6, 52.64], [-9.04, 2.47, 52.98], [-10.95, 3.03, 51.06], [-11.73, 0.33, 50.8], [-9.6, -0.67, 48.58], [-9.02, 2.43, 48.69], [-10.81, 2.89, 46.6], [-11.7, 0.31, 46.6], [-9.54, -0.63, 44.49], [-8.98, 2.42, 44.49], [-10.81, 2.89, 42.38], [-11.7, 0.31, 42.38], [-9.54, -0.63, 40.27], [-8.98, 2.42, 40.27], [-10.81, 2.89, 38.15], [-11.7, 0.31, 38.16], [-9.54, -0.67, 36.09], [-9.03, 2.42, 36.07], [-10.78, 2.95, 33.72], [-11.71, 0.24, 33.89], [-9.81, -0.74, 32.04], [-8.89, 2.42, 31.86], [-4.31, 3.63, 52.64], [-14.48, -1.76, 52.98], [-16.39, -1.2, 51.06], [-6.3, 4.57, 50.8], [-4.17, 3.57, 48.58], [-14.46, -1.8, 48.69], [-16.25, -1.34, 46.6], [-6.26, 4.54, 46.6], [-4.11, 3.6, 44.49], [-14.42, -1.81, 44.49], [-16.25, -1.34, 42.38], [-6.26, 4.54, 42.38], [-4.11, 3.6, 40.27], [-14.42, -1.81, 40.27], [-16.25, -1.34, 38.15], [-6.26, 4.54, 38.16], [-4.38, 3.65, 35.94], [-14.43, -1.81, 36.09], [-16.21, -1.4, 33.97], [-6.3, 4.48, 33.95], [-3.74, 3.08, 31.78], [-14.5, -1.86, 31.89], [-5.76, -2.01, 52.64], [-5.05, 1.06, 52.98], [-6.97, 1.62, 51.06], [-7.75, -1.08, 50.8], [-5.62, -2.08, 48.58], [-5.04, 1.02, 48.69], [-6.83, 1.48, 46.6], [-7.71, -1.1, 46.6], [-5.56, -2.04, 44.49], [-4.99, 1.01, 44.49], [-6.83, 1.48, 42.38], [-7.71, -1.1, 42.38], [-5.56, -2.04, 40.27], [-4.99, 1.01, 40.27], [-6.83, 1.48, 38.15], [-7.71, -1.1, 38.16], [-5.5, -2.1, 36.05], [-5.06, 0.99, 36.09], [-7.06, 1.62, 33.8], [-7.87, -1.08, 33.91], [-5.8, -2.18, 30.5], [-5.13, 0.84, 32.02], [-11.19, -6.24, 52.64], [-10.49, -3.17, 52.98], [-12.4, -2.61, 51.06], [-13.18, -5.31, 50.8], [-11.05, -6.31, 48.58], [-10.47, -3.21, 48.69], [-12.26, -2.75, 46.6], [-13.15, -5.34, 46.6], [-10.99, -6.27, 44.49], [-10.43, -3.22, 44.49], [-12.26, -2.75, 42.38], [-13.15, -5.34, 42.38], [-10.99, -6.27, 40.27], [-10.43, -3.22, 40.27], [-12.26, -2.75, 38.15], [-13.15, -5.34, 38.16], [-11.01, -6.35, 36.11], [-10.47, -3.23, 36.08], [-12.45, -2.74, 33.83], [-2.41, 3.1, 34.08], [-1.6, 2.09, 30.8], [-10.52, -3.41, 31.98], [-8.29, 5.05, 52.64], [-1.06, -0.35, 52.98], [-2.98, 0.21, 51.06], [-3.76, -2.49, 50.8], [-8.15, 4.98, 48.58], [-1.05, -0.39, 48.69], [-2.84, 0.07, 46.6], [-3.73, -2.52, 46.6], [-8.09, 5.01, 44.49], [-1.01, -0.4, 44.49], [-2.84, 0.07, 42.38], [-3.73, -2.52, 42.38], [-8.09, 5.01, 40.27], [-1.01, -0.4, 40.27], [-2.84, 0.07, 38.15], [-3.73, -2.52, 38.16], [-8.16, 5.03, 35.89], [-1.01, -0.43, 36.09], [-3.09, 0.01, 33.83], [-3.76, -2.61, 34.03], [-9.67, 5.84, 30.42], [-1.6, -0.67, 31.52], [-13.73, 0.81, 52.64], [-6.5, -4.58, 52.98], [-8.42, -4.02, 51.06], [-9.2, -6.72, 50.8], [-13.59, 0.74, 48.58], [-6.49, -4.63, 48.69], [-8.28, -4.16, 46.6], [-9.16, -6.75, 46.6], [-13.53, 0.78, 44.49], [-6.44, -4.63, 44.49], [-8.28, -4.16, 42.38], [-9.16, -6.75, 42.38], [-13.53, 0.78, 40.27], [-6.44, -4.63, 40.27], [-8.28, -4.16, 38.15], [-9.16, -6.75, 38.16], [-13.65, 0.84, 36.1], [-6.47, -4.65, 36.11], [-8.4, -4.15, 33.75], [-9.21, -6.84, 33.78], [-13.74, 0.73, 32.11], [-6.38, -4.5, 31.84]], "largest_force_eV_per_A": 0.035}, "notes_on_the_results": {"warnings": ["The joined cell has next to no gap in r²SCAN, so the offsets depend on how the states there are filled.", "The joined cell has rearranged, moving an atom of Ge in GeTe by 2.3 Å, and another search could end elsewhere.", "The crystals have begun to react or mix, and the values include that. These atoms have lost at least half of their shortest bonds to their own crystal, and are bonded to the other: 1 Ge of GeTe (from Te to P).", "The comparison with measurements had no search of the whole zone, and took every spin–orbit shift from r²SCAN, so it doesn't test how the edges of GeTe are found here."]}, "run_times": ["structure search with the learned potential PET-MAD and D3 (272 atoms): 913 s on 16 vCPUs (AMD EPYC).", "r²SCAN+rVV10 potentials and edges of a bulk crystal in our DFT code, 2 runs (2 to 5 atoms): 4 to 11 s each on 16 vCPUs (AMD EPYC).", "HSE06 band edges of a bulk crystal in our DFT code, 2 runs (2 to 5 atoms): 8 to 11 s each on 16 vCPUs (AMD EPYC).", "r²SCAN+rVV10 relaxation of a slab in our DFT code, 3 runs (132 to 272 atoms): 63 to 1,771 s each on 16 vCPUs (AMD EPYC, Intel Xeon).", "r²SCAN+rVV10 single point of a slab in our DFT code, 3 runs (132 to 272 atoms): 85 to 548 s each on 16 vCPUs (AMD EPYC, Intel Xeon).", "HSE06 band edges of BaMg₂P₂, at listed points and over the zone, in our DFT code (5 atoms): 10 s on 16 vCPUs (AMD EPYC).", "HSE06 band edges of GeTe, at listed points and over the zone, in our DFT code (2 atoms): 11 s on 16 vCPUs (AMD EPYC).", "HSE06 band edges of GeTe over the zone, without and with spin–orbit coupling, each started from r²SCAN, in our DFT code (2 atoms): 110 s on 16 vCPUs (Intel Xeon)."]}